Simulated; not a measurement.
{"series": "Thermal ALD from WCl5 and SiH4", "what_changes": "the film or its face", "about": "These values are gathered from the members' own records, and the series may have further members that aren't given here. A pair of members is compared in the methods that have both. The methods disagree on it if two put it in opposite orders, each by more than any stated margin, and it's otherwise too close to tell if one is within that margin. Signs are counted likewise. A percentage is null where the mean size is within the margin. Agreement between methods doesn't show that they're right.", "quantities": [{"quantity": "the lowest temperature at which the film grows, limited or not, in K", "methods_and_checks": ["Our own mean-field simulations of thermal ALD on one face of the film, every 25 °C from 50 to 650 °C, with rate constants from plane-wave DFT: rev-vdW-DF2's structures and vibrations, and each functional's single points. Doses are 10 Pa of the precursor for 2 s and 100 Pa of each co-reactant for 10 s. optB88-vdW is close kin to rev-vdW-DF2, and RPBE has no dispersion, which can give a molecule a false barrier to landing. The model has only the film's own surface and buries free carbon only where a quantity says so, so it can miss the decomposition that ends a real window. It assumes that by-products never return, so that an uphill cycle can run, that a dose of Si or B limits itself, and that just one layer of a compound film can react in a cycle, and mixes freely. It also assumes that H and a co-reactant's own species don't crowd the precursor's, though in DFT's layers they do. Many windows rest on that, so a note gives rev-vdW-DF2's value with shared crowding where it differs. Each cycle has its own list of steps, whose choice can change a carbon-bearing precursor's growth hundreds of times, and decide whether there is any. A full layer can jam, since a step's products need their whole size in it, which can give a false lack of growth. Growth can be very sensitive to those sizes: making one residue 7% smaller cut one cycle's a hundredfold, and giving fragments that differ only in H their own sizes, in place of one, moved some onsets by over 200 K, in several functionals alike. Growth counts as the film's where it's near its composition, the precursor doesn't go on depositing with its residues, and no one foreign solid stays favoured, with over one atom a nm² of its foreign elements on the face, through all the doses (in unlimited growth, the precursor's) of the last cycle, or of most of the last ones where they swing. One usually is after some dose, so a real film may be impure. Growth doesn't count as self-limited where a longer dose of the precursor, or of a co-reactant with Al or Zn, was found to raise the deposit steeply, to several layers. All four functionals put every checked deposition from a halide, a carbonyl or RuO4 too far uphill, by about half of its enthalpy's mean size, so a lack of growth, or etching, may be false even where they agree. This model missed our pass mark against published processes (70% of each outcome right, and temperatures within 50 K, better than guessing their median and 75% in order). So did an earlier version, whose cases guided its changes. It ran at its own doses, on flat faces, and is fitted to no case, but wasn't built blind to any. Growth counted, self-limited or not, at any temperature that the paper tried, unless one foreign solid stayed favoured. The figures are rev-vdW-DF2's. Its new cases are too few for a pass. Of 6 processes that grew the metal, it grew it in 3, but all of those are just old cases with one more dose. In 6 that grew an oxide or a nitride, it grew no metal, but nothing else either. For 7 precursors, its temperatures of decomposition were a mean 219 K from the published ones (42% of the absolute temperature; +162 K with its sign), or 120 K (23%; +40 K) if their carbon can become graphite, against 85 K for guessing their median. Many of the published ones are only upper bounds, and one is disputed. On the old cases, which are no test of the changes, it grew the metal in 19 of the 24 that did (RPBE in 4, and rev-vdW-DF2 in 2 if every adsorbate crowds every other), and wrongly in 3 of the 11 that didn't. It was off by 78 K (16%; +58 K) in 18 lowest reported temperatures of growth, against 47 K for guessing, and by 267 K (50%; +255 K) in 8 of decomposition, or 126 K (24%; +37 K) with graphite, against 86 K. Temperatures outside 50 to 650 °C count as those ends, and without graphite 9 of the 15 precursors didn't decompose below 650 °C. Most of the processes that grew the metal burn the ligands of Ru, Rh or Ir, and none confirms the model's growth from a chloride, or of a silicide or an aluminide. The model also missed our pass mark on published processes for Co, Cu, Ni, Pt, W and four nitrides, with no silicide or aluminide among them. They were listed beforehand, but the model was then changed after runs on closely related cycles, and a few weren't calculated. In rev-vdW-DF2 it grew the metal in 13 of 15 that did (7 if every adsorbate crowds every other, and 4 in RPBE), though two of those were only a Cu precursor's own decomposition. The count stayed at 13 until more of nitrogen's steps were added, which made it 14, but that came after these results had been seen, so the gain is no test. It grew the metal in just 2 of 12 more that had been set aside as poorer tests. It grew a conducting nitride in 2 of 10 that did, and only from 450 °C. Of 28 that gave an oxide, another nitride or nothing, it wrongly grew the conductor in 11 (4 with that crowding), and nothing in 14. With O₂ or O₃ as the only co-reactant, all 12 processes of Co, Cu, Ni and W really gave oxides, but it gave the metal in 7. It was off by a mean 122 K (23% of the absolute temperature; +89 K with its sign) in 11 lowest reported temperatures of growth, most of all on the nitrides, against 79 K for guessing their median. In 11 temperatures of decomposition, many only bounds and none on Cu or Ni, it was off by 264 K (51%; +264 K), or 135 K (26%; +84 K) with graphite, against 66 K. Those figures count as 650 °C the 2 that didn't grow below that, and the 7 that didn't decompose (1 with graphite)."], "members": [{"member": "W(110)", "note": "With shared crowding, none. The cycles already deposit from 398 K in rev-vdW-DF2 (solid WSi2) and 398 K in optB88-vdW (solid WSi2), and only the favouring of that solid keeps this from counting. How much of it would form wasn't calculated. At 350 °C rev-vdW-DF2 favours solid WCl3 after WCl5, by 0.10 eV an atom; and WSi2 after SiH4, by 0.71 eV an atom. The model keeps such atoms on top, for another dose to remove, so a real film may be less pure, or that solid. WCl4 leaves as fast as its vapour pressure in the model allows at 125 to 175 °C in rev-vdW-DF2; 75 °C in r²SCAN+rVV10; 150 to 225 °C in optB88-vdW. That rate is an upper bound, and the pressure can be several powers of ten off, so any etching, onset or end of growth there is unsure. Up to 400 °C the film is etched as WCl4 in only some functionals (400 °C in RPBE), so that may be their error.", "rev-vdW-DF2": 448.0, "r²SCAN+rVV10": 673.0, "optB88-vdW": 448.0, "RPBE": 623.0}, {"member": "tetragonal WSi₂(112)", "note": "With shared crowding, none. At 375 °C rev-vdW-DF2 favours solid WCl3 after WCl5, by 0.11 eV an atom. The model keeps such atoms on top, for another dose to remove, so a real film may be less pure, or that solid. WCl4 leaves as fast as its vapour pressure in the model allows at 125 to 150 °C in rev-vdW-DF2; 75 °C in r²SCAN+rVV10; 175 °C in optB88-vdW. That rate is an upper bound, and the pressure can be several powers of ten off, so any etching, onset or end of growth there is unsure. Up to 400 °C the film is etched as WCl4 in only some functionals (375 to 400 °C in RPBE), so that may be their error. Whether the film grows up to 400 °C in rev-vdW-DF2 is reversed if a metal atom can join or leave the film with one halogen, as at a kink. In rev-vdW-DF2 at 275 to 400 °C a dose converts or removes nearly all of the main solid in the one layer within reach, so with a deeper reach it might go on. Near or below the simulated amounts of Cl* and Si*, DFT's layers rebuild the face or react, so their saturation is unsure, and a real face may go on reacting.", "rev-vdW-DF2": 598.0, "r²SCAN+rVV10": 673.0, "optB88-vdW": 598.0, "RPBE": 898.0}], "agreement": {"margin": 25.0, "all methods but RPBE": {"on_each_member's_sign": {"agree": 2, "disagree": 0}, "on_each_pair's_order": {"agree": 0, "disagree": 0, "too_close_to_tell": 1}}, "all methods": {"on_each_member's_sign": {"agree": 2, "disagree": 0}, "on_each_pair's_order": {"agree": 0, "disagree": 0, "too_close_to_tell": 1}}, "r²SCAN+rVV10 against rev-vdW-DF2": {"on_each_member's_sign": {"agree": 2, "disagree": 0}, "on_each_pair's_order": {"agree": 0, "disagree": 0, "too_close_to_tell": 1}, "mean_difference": 150.0, "mean_absolute_difference_as_percent_of_the_mean_size": 28.7, "mean_absolute_difference_in_changes_between_members_as_percent_of_their_mean_size": 100.0}, "optB88-vdW against rev-vdW-DF2": {"on_each_member's_sign": {"agree": 2, "disagree": 0}, "on_each_pair's_order": {"agree": 1, "disagree": 0}, "mean_difference": 0.0, "mean_absolute_difference_as_percent_of_the_mean_size": 0.0, "mean_absolute_difference_in_changes_between_members_as_percent_of_their_mean_size": 0.0}, "RPBE against rev-vdW-DF2": {"on_each_member's_sign": {"agree": 2, "disagree": 0}, "on_each_pair's_order": {"agree": 1, "disagree": 0}, "mean_difference": 238.0, "mean_absolute_difference_as_percent_of_the_mean_size": 45.4, "mean_absolute_difference_in_changes_between_members_as_percent_of_their_mean_size": 83.3}}}, {"quantity": "the width of the film's window of self-limited growth up to 400 °C, in K (25 for each temperature in it)", "methods_and_checks": ["Our own mean-field simulations of thermal ALD on one face of the film, every 25 °C from 50 to 650 °C, with rate constants from plane-wave DFT: rev-vdW-DF2's structures and vibrations, and each functional's single points. Doses are 10 Pa of the precursor for 2 s and 100 Pa of each co-reactant for 10 s. optB88-vdW is close kin to rev-vdW-DF2, and RPBE has no dispersion, which can give a molecule a false barrier to landing. The model has only the film's own surface and buries free carbon only where a quantity says so, so it can miss the decomposition that ends a real window. It assumes that by-products never return, so that an uphill cycle can run, that a dose of Si or B limits itself, and that just one layer of a compound film can react in a cycle, and mixes freely. It also assumes that H and a co-reactant's own species don't crowd the precursor's, though in DFT's layers they do. Many windows rest on that, so a note gives rev-vdW-DF2's value with shared crowding where it differs. Each cycle has its own list of steps, whose choice can change a carbon-bearing precursor's growth hundreds of times, and decide whether there is any. A full layer can jam, since a step's products need their whole size in it, which can give a false lack of growth. Growth can be very sensitive to those sizes: making one residue 7% smaller cut one cycle's a hundredfold, and giving fragments that differ only in H their own sizes, in place of one, moved some onsets by over 200 K, in several functionals alike. Growth counts as the film's where it's near its composition, the precursor doesn't go on depositing with its residues, and no one foreign solid stays favoured, with over one atom a nm² of its foreign elements on the face, through all the doses (in unlimited growth, the precursor's) of the last cycle, or of most of the last ones where they swing. One usually is after some dose, so a real film may be impure. Growth doesn't count as self-limited where a longer dose of the precursor, or of a co-reactant with Al or Zn, was found to raise the deposit steeply, to several layers. All four functionals put every checked deposition from a halide, a carbonyl or RuO4 too far uphill, by about half of its enthalpy's mean size, so a lack of growth, or etching, may be false even where they agree. This model missed our pass mark against published processes (70% of each outcome right, and temperatures within 50 K, better than guessing their median and 75% in order). So did an earlier version, whose cases guided its changes. It ran at its own doses, on flat faces, and is fitted to no case, but wasn't built blind to any. Growth counted, self-limited or not, at any temperature that the paper tried, unless one foreign solid stayed favoured. The figures are rev-vdW-DF2's. Its new cases are too few for a pass. Of 6 processes that grew the metal, it grew it in 3, but all of those are just old cases with one more dose. In 6 that grew an oxide or a nitride, it grew no metal, but nothing else either. For 7 precursors, its temperatures of decomposition were a mean 219 K from the published ones (42% of the absolute temperature; +162 K with its sign), or 120 K (23%; +40 K) if their carbon can become graphite, against 85 K for guessing their median. Many of the published ones are only upper bounds, and one is disputed. On the old cases, which are no test of the changes, it grew the metal in 19 of the 24 that did (RPBE in 4, and rev-vdW-DF2 in 2 if every adsorbate crowds every other), and wrongly in 3 of the 11 that didn't. It was off by 78 K (16%; +58 K) in 18 lowest reported temperatures of growth, against 47 K for guessing, and by 267 K (50%; +255 K) in 8 of decomposition, or 126 K (24%; +37 K) with graphite, against 86 K. Temperatures outside 50 to 650 °C count as those ends, and without graphite 9 of the 15 precursors didn't decompose below 650 °C. Most of the processes that grew the metal burn the ligands of Ru, Rh or Ir, and none confirms the model's growth from a chloride, or of a silicide or an aluminide. The model also missed our pass mark on published processes for Co, Cu, Ni, Pt, W and four nitrides, with no silicide or aluminide among them. They were listed beforehand, but the model was then changed after runs on closely related cycles, and a few weren't calculated. In rev-vdW-DF2 it grew the metal in 13 of 15 that did (7 if every adsorbate crowds every other, and 4 in RPBE), though two of those were only a Cu precursor's own decomposition. The count stayed at 13 until more of nitrogen's steps were added, which made it 14, but that came after these results had been seen, so the gain is no test. It grew the metal in just 2 of 12 more that had been set aside as poorer tests. It grew a conducting nitride in 2 of 10 that did, and only from 450 °C. Of 28 that gave an oxide, another nitride or nothing, it wrongly grew the conductor in 11 (4 with that crowding), and nothing in 14. With O₂ or O₃ as the only co-reactant, all 12 processes of Co, Cu, Ni and W really gave oxides, but it gave the metal in 7. It was off by a mean 122 K (23% of the absolute temperature; +89 K with its sign) in 11 lowest reported temperatures of growth, most of all on the nitrides, against 79 K for guessing their median. In 11 temperatures of decomposition, many only bounds and none on Cu or Ni, it was off by 264 K (51%; +264 K), or 135 K (26%; +84 K) with graphite, against 66 K. Those figures count as 650 °C the 2 that didn't grow below that, and the 7 that didn't decompose (1 with graphite)."], "members": [{"member": "W(110)", "note": "With shared crowding, 0 K. At 350 °C rev-vdW-DF2 favours solid WCl3 after WCl5, by 0.10 eV an atom; and WSi2 after SiH4, by 0.71 eV an atom. The model keeps such atoms on top, for another dose to remove, so a real film may be less pure, or that solid. WCl4 leaves as fast as its vapour pressure in the model allows at 125 to 175 °C in rev-vdW-DF2; 75 °C in r²SCAN+rVV10; 150 to 225 °C in optB88-vdW. That rate is an upper bound, and the pressure can be several powers of ten off, so any etching, onset or end of growth there is unsure. Up to 400 °C the film is etched as WCl4 in only some functionals (400 °C in RPBE), so that may be their error.", "rev-vdW-DF2": 150.0, "r²SCAN+rVV10": 25.0, "optB88-vdW": 250.0, "RPBE": 50.0}, {"member": "tetragonal WSi₂(112)", "note": "With shared crowding, 0 K. At 375 °C rev-vdW-DF2 favours solid WCl3 after WCl5, by 0.11 eV an atom. The model keeps such atoms on top, for another dose to remove, so a real film may be less pure, or that solid. WCl4 leaves as fast as its vapour pressure in the model allows at 125 to 150 °C in rev-vdW-DF2; 75 °C in r²SCAN+rVV10; 175 °C in optB88-vdW. That rate is an upper bound, and the pressure can be several powers of ten off, so any etching, onset or end of growth there is unsure. Up to 400 °C the film is etched as WCl4 in only some functionals (375 to 400 °C in RPBE), so that may be their error. Whether the film grows up to 400 °C in rev-vdW-DF2 is reversed if a metal atom can join or leave the film with one halogen, as at a kink. In rev-vdW-DF2 at 275 to 400 °C a dose converts or removes nearly all of the main solid in the one layer within reach, so with a deeper reach it might go on. Near or below the simulated amounts of Cl* and Si*, DFT's layers rebuild the face or react, so their saturation is unsure, and a real face may go on reacting.", "rev-vdW-DF2": 100.0, "r²SCAN+rVV10": 25.0, "optB88-vdW": 100.0, "RPBE": 0.0}], "agreement": {"margin": 25.0, "all methods but RPBE": {"on_each_member's_sign": {"agree": 0, "disagree": 0, "too_close_to_tell": 2}, "on_each_pair's_order": {"agree": 0, "disagree": 0, "too_close_to_tell": 1}}, "all methods": {"on_each_member's_sign": {"agree": 0, "disagree": 0, "too_close_to_tell": 2}, "on_each_pair's_order": {"agree": 0, "disagree": 0, "too_close_to_tell": 1}}, "r²SCAN+rVV10 against rev-vdW-DF2": {"on_each_member's_sign": {"agree": 0, "disagree": 0, "too_close_to_tell": 2}, "on_each_pair's_order": {"agree": 0, "disagree": 0, "too_close_to_tell": 1}, "mean_difference": -100.0, "mean_absolute_difference_as_percent_of_the_mean_size": 80.0, "mean_absolute_difference_in_changes_between_members_as_percent_of_their_mean_size": 100.0}, "optB88-vdW against rev-vdW-DF2": {"on_each_member's_sign": {"agree": 2, "disagree": 0}, "on_each_pair's_order": {"agree": 1, "disagree": 0}, "mean_difference": 50.0, "mean_absolute_difference_as_percent_of_the_mean_size": 40.0, "mean_absolute_difference_in_changes_between_members_as_percent_of_their_mean_size": 200.0}, "RPBE against rev-vdW-DF2": {"on_each_member's_sign": {"agree": 1, "disagree": 0, "too_close_to_tell": 1}, "on_each_pair's_order": {"agree": 1, "disagree": 0}, "mean_difference": -100.0, "mean_absolute_difference_as_percent_of_the_mean_size": 80.0, "mean_absolute_difference_in_changes_between_members_as_percent_of_their_mean_size": 0.0}}}]}